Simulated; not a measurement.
{"material": "amorphous Ge₁₆Ga₁₀Te₇₄", "family": "chalcogenide glasses", "design": {"Ge": 16, "As": 0, "Sb": 0, "Si": 0, "Ga": 10, "chalcogens": {"Te": 100}}, "nominal_atomic_percent": {"Ge": 16, "Ga": 10, "Te": 74.0}, "method": "One small cell of this glass, which a learned potential quenched from the melt. r²SCAN-D3 in the DFT code relaxed the atoms without spin, in a cell whose volume the potential had set, and HSE06 was run on the result. A gap lies between a cell's highest filled and lowest empty levels at Γ. The gap without tail states leaves about four orbitals per hundred atoms out of each band. The formation energy is from the elements' crystals, with no correction. The quench is many orders of magnitude faster than any real melt's, and the glass has no hydrogen or pores, so a deposited film may be denser or lighter. This composition may crystallise or unmix when it is really melted. In tests r²SCAN-D3 lowered the potential's resting cells by 20 to 75 meV/atom, so the potential's structures are approximate.", "check_against_measurements": "None of these values has been checked against measurements.", "atoms_in_the_cell": {"Ga": 8, "Ge": 13, "Te": 60}, "shows_crystalline_order": false, "formation_energy_ev_per_atom": -0.017, "r2scan_gap_ev": 0.323, "r2scan_gap_without_tail_states_ev": 1.071, "hse06_gap_ev": 0.475, "hse06_gap_without_tail_states_ev": 1.432, "relaxation": {"converged": true, "steps": 20, "energy_change_ev": -3.106, "largest_force_left_ev_per_angstrom": 0.046}, "structure_from_the_learned_potential": {"cubic_cell_side_angstrom": 14.164, "positions_angstrom": {"Ga": [[1.064, 5.235, 10.015], [13.386, 4.228, 13.042], [5.845, 10.876, 9.298], [2.639, 8.901, 8.955], [9.827, 2.598, 13.29], [11.178, 10.077, 13.977], [1.518, 8.843, 3.924], [1.143, 1.82, 7.942]], "Ge": [[0.256, 6.518, 6.84], [4.531, 10.529, 2.417], [8.048, 12.644, 6.234], [7.762, 1.703, 2.138], [8.765, 13.244, 10.108], [4.36, 14.087, 7.919], [11.998, 1.651, 10.707], [5.945, 4.936, 0.8], [4.861, 8.073, 2.627], [12.382, 6.923, 1.578], [9.478, 13.009, 0.575], [11.32, 14.087, 7.773], [1.939, 5.992, 1.994]], "Te": [[8.092, 3.889, 5.127], [4.065, 3.217, 13.833], [2.602, 3.058, 6.128], [3.382, 8.708, 11.453], [11.264, 5.319, 5.162], [6.818, 11.85, 2.636], [0.124, 1.781, 12.247], [9.097, 3.796, 1.324], [5.158, 4.805, 11.095], [1.83, 13.489, 7.75], [9.359, 8.545, 10.556], [7.736, 1.644, 12.009], [6.919, 0.175, 0.082], [11.374, 1.837, 4.165], [5.964, 2.627, 3.79], [9.297, 0.092, 3.611], [3.788, 11.151, 14.146], [12.678, 2.214, 7.987], [11.102, 10.03, 7.031], [6.971, 6.386, 5.42], [2.665, 2.948, 2.003], [8.672, 4.709, 8.921], [2.513, 13.53, 0.378], [13.504, 12.591, 1.714], [12.951, 5.872, 8.903], [8.812, 0.788, 7.841], [2.649, 11.192, 4.037], [13.008, 4.369, 1.446], [6.145, 5.784, 8.583], [3.673, 0.33, 2.706], [11.568, 12.975, 10.131], [4.373, 9.973, 7.372], [5.312, 13.256, 10.202], [5.463, 13.127, 5.777], [7.305, 7.185, 2.719], [8.099, 10.379, 4.56], [13.699, 0.364, 3.764], [8.369, 10.946, 8.427], [9.742, 7.196, 8.18], [13.101, 9.08, 10.814], [0.925, 6.098, 12.435], [3.992, 6.969, 0.431], [13.907, 8.89, 5.839], [11.085, 4.304, 11.687], [0.512, 10.459, 9.058], [11.373, 0.583, 13.871], [3.233, 6.84, 4.339], [9.111, 11.177, 12.81], [2.054, 2.756, 10.313], [0.452, 8.411, 1.508], [14.028, 4.692, 5.003], [10.98, 7.632, 3.689], [6.092, 9.098, 11.187], [10.878, 7.502, 13.701], [2.641, 6.35, 8.118], [11.274, 10.996, 2.324], [7.147, 5.778, 12.676], [13.453, 10.857, 12.934], [12.03, 12.391, 5.895], [4.84, 2.479, 7.684]]}}, "structure_relaxed_by_dft": {"cubic_cell_side_angstrom": 14.164, "positions_angstrom": {"Ga": [[1.129, 5.094, 10.074], [13.289, 4.304, 12.977], [5.191, 10.599, 9.737], [2.763, 8.626, 9.054], [9.763, 2.914, 13.245], [11.195, 10.285, 13.928], [1.571, 8.828, 3.954], [1.075, 1.542, 7.924]], "Ge": [[0.418, 6.586, 6.977], [4.738, 10.471, 2.454], [7.867, 12.66, 6.685], [7.533, 1.856, 1.954], [9.224, 13.113, 10.58], [4.346, 13.998, 8.111], [11.66, 1.549, 10.788], [5.895, 4.954, 0.785], [5.049, 8.02, 2.464], [12.43, 7.094, 1.591], [9.477, 13.214, 0.593], [11.489, 13.98, 7.733], [1.96, 6.085, 1.772]], "Te": [[7.499, 3.619, 5.136], [4.462, 2.95, 13.729], [2.651, 2.802, 6.191], [3.422, 9.182, 11.485], [11.541, 5.414, 5.126], [7.008, 11.729, 2.735], [14.057, 1.775, 12.118], [9.034, 3.928, 1.39], [5.038, 4.876, 11.044], [1.857, 13.233, 7.973], [9.399, 8.451, 10.711], [7.675, 2.031, 11.944], [7.046, 0.296, 13.971], [11.184, 2.087, 3.012], [5.55, 2.611, 3.469], [9.018, 0.385, 3.524], [4.727, 11.453, 0.002], [12.693, 2.099, 7.541], [10.786, 10.245, 7.526], [7.13, 6.351, 5.263], [2.262, 2.801, 1.226], [8.634, 4.597, 8.756], [2.326, 12.728, 0.053], [13.597, 12.518, 2.182], [13.03, 5.791, 8.913], [9.038, 0.739, 7.466], [2.801, 11.155, 3.95], [12.956, 4.521, 1.453], [6.159, 5.84, 8.685], [2.663, 0.233, 2.23], [11.933, 12.88, 10.062], [4.264, 9.944, 7.428], [5.575, 13.129, 10.233], [5.491, 13.23, 5.906], [7.61, 7.491, 2.815], [8.43, 10.768, 4.92], [13.146, 0.387, 4.096], [8.386, 11.089, 8.749], [9.518, 7.207, 8.3], [13.099, 8.61, 11.2], [1.132, 5.892, 12.545], [4.054, 7.025, 0.259], [0.031, 9.012, 6.082], [11.027, 4.58, 11.691], [0.435, 9.858, 9.254], [11.298, 0.794, 13.553], [3.398, 6.862, 4.168], [9.021, 11.329, 12.756], [1.951, 2.566, 10.312], [0.556, 8.486, 1.483], [0.086, 4.978, 4.94], [11.292, 7.835, 3.84], [6.377, 8.958, 11.362], [10.877, 7.684, 13.775], [2.76, 6.128, 8.241], [11.213, 11.084, 2.267], [7.101, 5.787, 12.638], [13.428, 10.871, 12.739], [11.906, 12.313, 5.801], [4.63, 2.457, 8.084]]}}, "run_times": ["a learned potential's quench at 0.5 K/ps in LAMMPS, 4 melts to a run, 4 runs (400 atoms): 4,257 to 4,960 s each on 4 vCPUs (AMD EPYC, Intel Xeon).", "a learned potential's quench of 6 small cells in LAMMPS (81 atoms): 160 s on 4 vCPUs (Intel Xeon).", "r²SCAN-D3 relaxation, 6 runs (80 to 81 atoms): 181 to 369 s each on 16 vCPUs (AMD EPYC, Intel Xeon).", "r²SCAN-D3 single point, 6 runs (80 to 81 atoms): 10 to 20 s each on 16 vCPUs (AMD EPYC, Intel Xeon).", "HSE06 single point, 6 runs (80 to 81 atoms): 30 to 49 s each on 16 vCPUs (AMD EPYC, Intel Xeon)."]}